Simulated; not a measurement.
{"formula": "SrRhF5", "space_group": "P2_1/c", "property": "Bader charges", "method": {"name": "r²SCAN, with Bader's analysis of the density", "program": "our DFT code", "known_error": "In our tests on over 100 crystals, our DFT code's and VASP's mean charges of an element differed by 0.01 e in the median, and by about 0.3 e at most, in perchlorates, where our DFT code's match a calculation with all the electrons."}, "notes": ["Sites are numbered by element in the order of the structure's list, and are given only where an element's atoms differ by 0.05 e or more.", "A Bader charge is not an oxidation state: in a salt it's usually smaller, and in an alloy it also counts how the atoms share the space.", "Our own script averages the atoms' charges, and gives any maximum of the density on a bond between two like atoms of a non-metal or metalloid to those atoms.", "The remaining notes are on the crystal's structure and ground state.", "In our tests on compounds of Rh, Ir, Pd, Pt or Au with oxygen or a halogen, the gap in r²SCAN was typically 30 to 50% narrower than HSE06's, which may itself be too wide."], "structure": {"cell": {"a": 7.119, "b": 7.275, "c": 14.699, "beta": 95.84}, "sites": [["Sr", "4e", -0.0011, 0.1593, 0.1378], ["Sr", "4e", 0.3214, 0.164, 0.414], ["Rh", "4e", 0.1838, 0.6857, 0.1294], ["Rh", "4e", 0.4953, 0.6117, 0.336], ["F", "4e", 0.0158, 0.5017, 0.8919], ["F", "4e", 0.0212, 0.6812, 0.7089], ["F", "4e", 0.0411, 0.6705, 0.5331], ["F", "4e", 0.3035, 0.1735, 0.2429], ["F", "4e", 0.3063, 0.5193, 0.4139], ["F", "4e", 0.3001, 0.5359, 0.2344], ["F", "4e", 0.3097, 0.1839, 0.0664], ["F", "4e", 0.3434, 0.5678, 0.0429], ["F", "4e", 0.362, 0.6542, 0.8409], ["F", "4e", 0.4061, 0.6482, 0.6529]], "relaxed_in": "r²SCAN", "starting_structure": "a guess, made by putting other elements into another crystal's structure, and relaxing or resizing it with learned potentials"}, "values": {"mean_charges_e": {"Sr": 1.76, "Rh": 1.68, "F": -0.69}, "charges_of_unlike_sites_e": {"F1": -0.7, "F2": -0.71, "F3": -0.69, "F4": -0.71, "F5": -0.7, "F6": -0.62, "F7": -0.69, "F8": -0.71, "F9": -0.68, "F10": -0.65}, "mean_basin_volumes_Å3": {"Sr": 16.5, "Rh": 11.9, "F": 13.2}}, "ground_state": {"method": "r²SCAN", "program": "our DFT code", "energy_above_hull_meV_per_atom": 1, "magnetic_order": "none"}, "run_times": {"this_property": ["Our DFT code, r²SCAN single point with Bader charges (56 atoms, 60 k-points): 34 s on 16 vCPUs (AMD EPYC)."]}}